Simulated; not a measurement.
{"property": "local vibrational modes of a defect", "host": "wurtzite AlN", "formula": "AlN", "defect": "C on a site of N paired with a vacancy of N", "symbol": "C_N–v_N", "charge": "+1", "space_group_of_the_host": "P6_3mc", "series": ["Local modes of C on a site of N paired with another defect, in wurtzite AlN", "Local modes of C_N–v_N in wurtzite AlN, by charge", "Local modes of C_N–v_N(+1) across hosts"], "method": "Every value is calculated by DFT, and not measured, in the plane-wave PAW program VASP 6.6.1, and is in the meta-GGA r²SCAN unless it's under another method's name. The cell has 72 sites, on the lattice of r²SCAN in our DFT code, with one mean-value k-point, a cutoff of 500 eV and the PAW files Al, C_GW_new and N_GW_new. Its charge has a uniform background, and its forces no correction for that. Each run began with a rough one in PBEsol, from neutral atoms, whose mismatch in charge can set off a BRMIX warning there. The form and spin that it starts from were the lowest at this charge in HSE06, in a search of many sites, shapes and spins in our DFT code, on an earlier build, in which this charge is stable for some Fermi levels. That leaves out states whose carrier spreads into the host's bands. Such a search misses a lower form in about 4% of cases. r²SCAN relaxed that start, and moved the light atom (C#1) by ±0.02 Å along three axes. The other force constants began as the perfect supercell's in r²SCAN, with guessed springs for new bonds. Those that a local mode needs were then calculated, by further moves along it, until at least 95% of it lay along calculated moves. That analysis is by our own code. To compare methods, the screened hybrid HSE06 and the GGAs PBEsol and RPBE were each set to relax the defect in that cell, and to move it there along the highest of those modes, up to three (only the highest of a degenerate set), allowing for a small change in their shape. All keep that one lattice. Each method's own would change its values. There is no dispersion term, spin–orbit coupling, temperature or zero-point expansion of the lattice.", "lab_check": "For modes of heavier atoms, r²SCAN passed a check against 45 measured lines in semiconductors, with none in an oxide. It found no mode for one. Its harmonic values of the rest were 2.0% off on average and 9% at worst, and its changes between defects in one host were 8% off, with the right sign in 269 of the 270 that were over 3%. HSE06 was about 2% off, and PBEsol and RPBE 3 to 4% too low. Over both H and heavier atoms, 45 isotope shifts were 4.6% off. Most of the measured lines were read in abstracts, reviews and tables, and no mode in a gap of the host's bands was among them.", "known_error": "In 95 defects in oxides, nitrides and other crystals with wide gaps, a cell of about twice this size changed local modes by 0.5% on average and 2.6% at most, but for one that relaxed otherwise. A 2×2×2 k-mesh changed those of about 120 defects by 0.2% on average and 3% at most. Harder PAW files at 950 eV changed 115 defects' modes by 0.5% on average and 7% at most. Moving every atom changed three defects' by at most 0.2%. A mode near a band's edge can count as local in one cell and not in another, and one can be missed if it's weakly localised, above all in a gap, or if it lies mostly on a displaced neighbour. Under 1,000 cm⁻¹ HSE06's values, which come from its forces, are now and then rough. ", "definitions": "A local mode here lies outside the perfect crystal's phonon bands (over 1% above their top, or in a gap and 2.5% clear of them), and has at least 30% of its kinetic energy on the light atoms and their neighbours. The defect's other atoms may have modes of their own, which are given apart, and only where they were calculated and lie over 2% above the bands. The point group is that of the atoms within about 3 Å of the defect, to 0.05 Å. Modes that it makes degenerate are given as one, at their mean, since the cell's shape and its k-points can split them, and can lower the point group too. Wavenumbers are harmonic unless they're called anharmonic, and are for each element's commonest isotope. Whether a mode shows in infrared absorption or Raman scattering isn't calculated. A light atom's force constants and own wavenumbers are with every other atom held, along its three principal axes, and aren't lines of a spectrum. Its quartiles are those of the wavenumbers among which its kinetic energy along that axis is shared once all atoms move. Inside the host's bands these are rough, since they rest mostly on the perfect crystal's force constants, and are no sharp lines. A small v is a vacancy.", "notes": ["In the search this charge was stable over less than 0.15 eV of Fermi levels in HSE06, so it may not occur in equilibrium."], "structure_in_r²SCAN": {"shape": "One C lies on a 4-fold site of N, with 4 Al at 1.85 to 1.98 Å. A 4-fold site of N is empty, 2.99 Å from the C.", "point_group": "Cs", "atoms_Å": {"C#1": "0.000 0.000 0.000", "Al#2": "1.596 -0.917 0.206", "Al#3": "-1.586 -0.923 0.501", "Al#4": "0.012 1.836 0.500", "Al#5": "0.004 -0.002 -1.976"}, "largest_force_left_eV/Å": 0.005}, "electrons_in_r²SCAN": {"net_spin_μB": 1, "moments_in_the_atoms'_spheres_μB": {"C#1": 0.09}, "least_gap_within_one_spin_at_the_k_point_eV": 1.52, "energies_of_other_net_spins_above_it_unrelaxed_eV": {"3 μB": 4.18}}, "top_of_the_host's_phonon_bands_in_r²SCAN": "898 cm⁻¹, from the force constants of a perfect cell of 160 sites. Those lack the long-range field of the longest longitudinal optical waves, which may lie higher, or in a gap. Without that field a gap among the optical bands can also close, and a mode in it then isn't listed.", "local_modes": [{"r²SCAN_wavenumber_cm⁻¹": 920, "degeneracy": 1, "lies": "2% above the host's phonon bands, but so near them that the longest longitudinal optical waves, which the cell lacks, may reach it", "motion": "It mainly stretches Al#2–C#1.", "shares_of_its_kinetic_energy": {"C#1": 0.7, "Al#2": 0.13, "Al#4": 0.03, "Al#3": 0.02}, "moves_for_a_longest_of_1": {"C#1": "-0.85 0.50 0.17", "Al#2": "0.25 -0.14 -0.01", "Al#3": "0.11 0.03 -0.03", "Al#4": "0.02 -0.12 -0.04"}, "changes_of_bonds_with_those_moves": {"C#1–Al#2": 1.24, "C#1–Al#3": -0.63, "C#1–Al#4": -0.64, "C#1–Al#5": 0.19}, "direction_of_C#1's_move": "80° from the c axis", "isotopes_in_r²SCAN": [{"change": "¹³C in place of ¹²C at C#1", "no_value": "It then mixes with other modes, or no longer counts as local."}], "by_method_cm⁻¹": {"r²SCAN": 920, "HSE06": 922, "PBEsol": 891, "RPBE": 893}, "methods'_range_as_%_of_their_mean": 3.4}], "light_atoms_in_r²SCAN": [{"atom": "C#1", "neighbours_Å": {"Al#2": 1.852, "Al#3": 1.902, "Al#4": 1.903, "Al#5": 1.976}, "principal_axes": [{"axis": "-0.86 0.47 0.19", "force_constant_eV/Å²": 30.0, "own_wavenumber_cm⁻¹": 824, "quartiles_cm⁻¹": [800, 920, 920]}, {"axis": "-0.48 -0.88 -0.01", "force_constant_eV/Å²": 26.2, "own_wavenumber_cm⁻¹": 770, "quartiles_cm⁻¹": [790, 850, 880]}, {"axis": "0.16 -0.10 0.98", "force_constant_eV/Å²": 15.7, "own_wavenumber_cm⁻¹": 597, "quartiles_cm⁻¹": [450, 630, 690]}]}], "bonds_by_method_Å": {"mean from C#1 to Al#2, Al#3 and Al#4": {"r²SCAN": 1.886, "HSE06": 1.885, "PBEsol": 1.892, "RPBE": 1.892}}, "host_crystal": {"primitive_cell_Å": ["3.1071 0.0000 0.0000", "-1.5536 2.6908 0.0000", "0.0000 0.0000 4.9789"], "supercell_matrices": {"72 sites": [[-3, -1, -1], [3, 1, -1], [0, -3, 1]]}}, "run_times": ["r²SCAN relaxation, force constants and local modes, in VASP, in the small cell (71 atoms): 1,871 s on 16 vCPUs (Intel Xeon).", "HSE06 relaxation and displacements, in VASP, in the small cell (71 atoms): 746 s on 32 vCPUs (AMD EPYC).", "PBEsol relaxation and displacements, in VASP, in the small cell (71 atoms): 332 s on 16 vCPUs (AMD EPYC).", "RPBE relaxation and displacements, in VASP, in the small cell (71 atoms): 319 s on 16 vCPUs (Intel Xeon).", "r²SCAN single point at another spin, in VASP, in the small cell (71 atoms): 179 s on 16 vCPUs (Intel Xeon)."]}